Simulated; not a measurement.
{"reaction": "Pt(CH3)2(cod) + Al(C2H5)3 → Pt(C2H5)(CH3)(cod) + Al(C2H5)2(CH3)", "what": "Exchange of ligands in the gas: CH3 on Pt changes places with C2H5 on the Al of Al(C2H5)3.", "abbreviations": {"cod": "1,5-cyclooctadiene, C8H12"}, "about": "One reaction of two uncharged molecules in the gas. The first is a precursor for atomic layer or chemical vapour deposition, a fragment of one or the product of its earlier exchanges, and the other a co-reactant, etchant, by-product or radical that it may meet. Such reactions run where doses overlap, and are only analogues of those on a surface. The reaction was listed by rule, so the same pair may react faster in another way, and its molecules may never have been made. Each is taken as a monomer, though some, such as BH3 and many of Al's, dimerise. Formulas show which atoms are joined, and no multiple bonds.", "method": {"program": "PySCF 2.15.1, in Gaussian basis sets with density fitting. Elements beyond Kr have scalar-relativistic core potentials, and lighter ones no relativity.", "search": "The learned potential OrbMol-v2 searched each molecule's shapes, conformers and spins. It sought the path from random guesses with the bonds half made, and by drawing the free molecules together, and followed each saddle down on both sides. Isomers of one complex are taken to interconvert freely.", "structures": "The lowest few forms of each molecule and the lowest path's saddles were relaxed in ωB97X-D3(BJ), in def2-TZVP with def2-SVP on C and H. So were that path's intermediates, and the reactants' complex and the deepest one where the potential binds them by over 34 kJ/mol, in one whole spin. That functional also gave the harmonic vibrations (by finite differences), the dipoles, the Mayer bond orders and the Hirshfeld charges, whose free atoms are spherical, spin-restricted Hartree–Fock ones.", "energies": "Single points on those structures in def2-TZVPD, with no counterpoise correction. ωB97M-V is the main method, and each molecule has the spin that is lowest in it. Open shells are unrestricted, and so is a singlet saddle, pair's complex or molecule with a partly filled d shell, where ωB97X-D3(BJ) finds that lower. Those states were tested for stability only in that functional, from which the others start. The d⁰ molecules of Cr, Ru and Os were tested too, unless a doubt says otherwise, but are taken as open shells only where all four functionals prefer that by 8 kJ/mol or more, since exact exchange favours it. Other singlet molecules are restricted and untested. r²SCAN has no exact exchange, and usually puts barriers too low. Spin–orbit coupling is left out, but for the levels of free O, OH and halogen atoms, which are from separate first-order PBE0 runs in our DFT code.", "thermal_terms": "Ideal gases at 1 bar, of rigid rotors with unscaled harmonic vibrations, each in one conformer. The entropy of modes under about 100 cm⁻¹ is damped by Grimme's formula. All the methods share these terms."}, "known_errors": ["Against measurements on small molecules, ωB97M-V missed three of our five marks. Its reaction enthalpies are off by 7 kJ/mol on average (8%) in 27 cases with no transition metal, which passed, and by 20 (24%) in 14 with one, which missed. Its 16 rates of abstraction are off threefold on average, which passed. Its 12 other rates are off twentyfold, and their changes between like cases by 106%, which missed. The worst are its only two of transition metals: Ti(NMe2)4 with NH3 is ten million times too slow, for no known reason, and Fe(CO)4 with H2, which changes spin, 20,000 times too fast. Its 20 activation energies are off by 7 kJ/mol (42%), which missed. In that order CCSD(T), which lacks that Ti case, is off by 6%, 16%, elevenfold, eightfold and 21%. Four more cases have no calculated rate. Nearly all the rates are of silanes and germanes, and none is of Mo, W, Ru, Rh or Ir, nor of an exchange between centres, a silylation, an addition to an oxo or a transfer of O.", "In 47 random cases with a rate, most of them small, a separate search from other random starts gave one over ten times higher in 1 (2%), by 300,000 times, and over ten times lower in 2.", "DFT refines only the potential's lowest saddle for a stage, unless that fails. "], "molecules": {"Pt(CH3)2(cod)": {"spin": "singlet", "reacting_bonds": ["Pt–C 2.06 Å, order 0.93"], "charges_e": ["Pt +0.36"], "dipole_D": 3.82, "symmetry_number": 2}, "Al(C2H5)3": {"spin": "singlet", "reacting_bonds": ["Al–C 1.96 Å, order 1.03"], "charges_e": ["Al +0.57"], "dipole_D": 0.0, "symmetry_number": 3}, "Pt(C2H5)(CH3)(cod)": {"spin": "singlet", "reacting_bonds": ["Pt–C 2.06 Å, order 0.90"], "charges_e": ["Pt +0.36"], "dipole_D": 3.82, "symmetry_number": 1}, "Al(C2H5)2(CH3)": {"spin": "singlet", "reacting_bonds": ["Al–C 1.96 Å, order 1.08"], "charges_e": ["Al +0.58"], "dipole_D": 0.1, "symmetry_number": 1}}, "reaction_enthalpy_at_298_K_kJ_mol": {"ωB97M-V": -8.7, "PW6B95-D3(BJ)": -9.1, "PBE0-D3(BJ)": -8.2, "r²SCAN-D4": -9.4, "range": "1.2 kJ/mol, 14% of their mean size", "signs": "agree"}, "of_which_zero_point_kJ_mol": 0.0, "reaction_entropy_at_298_K_J_mol_K": 9.6, "ωB97M-V_reaction_free_energy_at_1_bar_kJ_mol": {"100 °C": -12.3, "200 °C": -13.3, "300 °C": -14.3, "400 °C": -15.3}, "paths": [{"whole_spin": "singlet", "tries": 248, "path": "The lowest found, which DFT didn't confirm whole, so it has no rate. A lower one may exist.", "stages": [{"no_saddle_in_DFT": "The potential has one between the reactants' complex and the products' complex. Its run crashed, or ran out of time or memory."}], "lowest_complexes_found": [{"what": "the products' complex", "enthalpy_over_the_free_reactants_at_298_K_kJ_mol": {"ωB97M-V": -62.3, "PW6B95-D3(BJ)": -70.7, "PBE0-D3(BJ)": -58.2, "r²SCAN-D4": -57.2, "range": "13.5 kJ/mol, 22% of their mean size", "signs": "agree"}, "entropy_at_298_K_J_mol_K": -204.2, "parting": ["Pt–C 3.76 Å, order 0.00", "Al–C 3.15 Å, order 0.08"], "forming": ["Pt–C 2.06 Å, order 0.90", "Al–C 1.98 Å, order 1.12"], "other_bonds_between_the_two": ["Pt–Al 2.74 Å, order 0.25"], "charge_on_the_first_reactants_atoms_e": 0.21}, {"what": "the reactants' complex", "enthalpy_over_the_free_reactants_at_298_K_kJ_mol": {"ωB97M-V": -51.8, "PW6B95-D3(BJ)": -60.8, "PBE0-D3(BJ)": -46.7, "r²SCAN-D4": -44.7, "range": "16.1 kJ/mol, 32% of their mean size", "signs": "agree"}, "entropy_at_298_K_J_mol_K": -207.5, "parting": ["Pt–C 2.05 Å, order 0.97", "Al–C 1.99 Å, order 1.00"], "forming": ["Pt–C 3.64 Å, order 0.00", "Al–C 3.02 Å, order 0.10"], "other_bonds_between_the_two": ["Pt–Al 2.77 Å, order 0.28"], "charge_on_the_first_reactants_atoms_e": 0.31}]}], "run_times": ["search over shapes, conformers and spins, with the learned potential OrbMol-v2, 2 runs (29 to 32 atoms): 147 to 180 s each on 16 vCPUs (AMD EPYC).", "ωB97X-D3(BJ) relaxations and vibrations, and single points in four functionals, in PySCF, 3 runs (19 to 29 atoms): 505 to 2,460 s each on 8 vCPUs (AMD EPYC).", "search over shapes, conformers and spins, with the learned potential OrbMol-v2, 2 runs (19 to 22 atoms): 76 to 98 s each on 4 vCPUs (AMD EPYC).", "ωB97X-D3(BJ) relaxations and vibrations, and single points in four functionals, in PySCF (32 atoms): 2,545 s on 16 vCPUs (AMD EPYC).", "search for a reaction's path, with the learned potential OrbMol-v2 (51 atoms): 3,807 s on 16 vCPUs (Intel Xeon).", "a saddle search in PySCF, with no result as it passed its time limit: 60,004 s on 32 vCPUs (Intel Xeon).", "a saddle search in PySCF, with no result as it passed its time limit: 60,004 s on 60 vCPUs (Intel Xeon).", "ωB97X-D3(BJ) relaxation of a complex, its vibrations, and single points in four functionals, in PySCF, 2 runs (51 atoms): 10,796 to 12,480 s each on 32 vCPUs (AMD EPYC).", "search for a reaction's path, with the learned potential OrbMol-v2 (51 atoms): 4,216 s on 32 vCPUs (AMD EPYC)."]}